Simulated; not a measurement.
{"material": "Fm-3m Ac(110) on R-3c AlF₃(10-14)", "family": "metals on semiconductors and insulators", "design": {"substrate": "AlF3", "film": "Ac", "fit": 1}, "method": "One abrupt interface between two stoichiometric slabs in vacuum, at 0 K, with the film strained to the substrate. Indices are on the axes of each space group's standard setting. Each crystal was relaxed beforehand in r²SCAN+rVV10 in VASP. The learned potential PET-MAD ranked its faces and endings, and with D3 chose the arrangement, and but for magnetic metals and some other magnets set the film's thinning and inner displacements and each slab's far face, which DFT holds as they are. r²SCAN+rVV10 in our DFT code (PAW, 480 eV, dipole correction) relaxed up to 6 Å on each side of the interface, and the same atoms of each slab alone, for up to three pairs of endings. The values are those of the pair with the highest work of separation less the cost of its two cuts, which is the potential's less what the bare slabs gain in DFT. Band edges are those of the unstrained bulk crystals in HSE06, plus any spin–orbit shift from r²SCAN in VASP, lined up by the atoms' potentials in each slab's middle, and followed to the interface along any field there.", "check_against_measurements": {"summary": "The barriers were compared with published measurements on 249 pairs, whatever face was measured and with a pair's two barriers related by its measured gap, and were 0.45 eV off for electrons and 0.53 for holes (root mean square), with the largest misses on wide gaps. Their differences between two substrates under one metal beat predicting none, though for electrons only narrowly without the gaps of over 5 eV, but those between two metals on one substrate didn't: they were 0.44 eV off against 0.38, though 70% of those measured at 0.2 eV or more had the right sign. The works were compared with those of 62 pairs, mostly from liquid drops on ceramics or glass and then raised by 28% (the median by which the solid metals' calculated surface energies exceed their liquids' measured surface tensions), and were 0.76 J/m² too high on average, most of all on nitrides, SiC and diamond, and their differences were worse than predicting none (1.04 against 0.54 J/m²). The dipole is unchecked. Where two metals' barriers were calculated to differ by 0.65 eV or more, the measured difference was typically a third of that, so a ranking of metals is the calculation's, and may not hold in real contacts. The 25 electron barriers that were calculated at 0.6 eV or less, with 1.5 eV or more for holes, were 0.5 eV too low on average. About a fifth of the library was added after this comparison: most of its magnets, ordered alloys and semimetals, every crystal of over 24 atoms, and those with Pr, Nd or a noble gas. Eleven electron barriers with those metals, seven of them Cr's, were then 0.77 eV off, or 0.43 without Cr on BN, which was 2.2 eV too low. Three more were stopped unfinished.", "properties": {"electron barrier": {"bar": "missed, with an error in a change of substrate of 0.63 eV, against a bar of 0.40 and 1.31 for predicting no change", "least_change_taken_as_resolved": "0.65 eV"}, "hole barrier": {"bar": "missed, with an error in a change of substrate of 0.80 eV, against a bar of 0.40 and 1.71 for predicting no change", "least_change_taken_as_resolved": "0.8 eV"}}, "failed": {"a barrier's change between two metals on one substrate": "an error of 0.44 eV, against a bar of 0.40 and 0.38 for predicting no change", "work of separation": "an error in a change of 1.04 J/m², against a bar of 0.45 and 0.54 for predicting no change"}}, "known_limit": "Against measurements of liquid metals on crystals with a gap, this method's works of separation did worse than predicting no change. They are those of ideal, clean faces, and can be many times the measured ones, above all on diamond, SiC and nitrides. Our DFT code often warns that a k-mesh, which is shifted off Γ, lacks the crystal's symmetry. For 107 bulk crystals with that warning, the HSE06 gaps were within 0.1 eV of VASP's. Its effect on the slabs is untested.", "warnings": ["Nothing tests how far the two crystals would react in time, or whether this interface could be grown. Other faces, endings or oxygen contents can give very different values."], "substrate": {"formula": "AlF3", "space_group": "R-3c", "lattice_lengths_A": [4.795, 4.795, 12.48], "face": "(10-14)", "cells_in_the_ending": 1, "outer_planes_before_relaxing": "F₂, Al₂F₂ at 1.0 Å, F₂ at 2.0 Å, F₂ at 2.5 Å", "on_the_relaxed_bare_face": "each element's outermost atom lies at a depth of 0.0 Å for F and 1.5 Å for Al", "hse06_gap_eV": 10.75, "r2scan_rvv10_gap_without_spin_orbit_coupling_eV": 9.22, "spin_orbit_coupling_included": false, "bare_ionisation_energy_eV": 14.05, "bare_electron_affinity_eV": 3.3}, "film": {"formula": "Ac", "space_group": "Fm-3m", "lattice_lengths_A": [5.657, 5.657, 5.657], "face": "(110)", "cells_in_the_ending": 1, "outer_planes_before_relaxing": "Ac, Ac at 2.0 Å", "note": "The lattice lengths are the unstrained crystal's, and the bare levels the strained film's.", "bare_work_function_eV": 2.79}, "fit": "3 cells of Ac(110) on 2 of AlF₃(10-14), with [1-1-2] along [20-2-1], in 66.4 Å² and 146 atoms; the film is strained by −0.1% and −2.1% in the plane and +0.7% along its normal", "values": {"electron_barrier_eV": 2.41, "hole_barrier_eV": 8.33, "work_of_separation_J_per_m2": 0.82, "shortest_distance_across_A": 2.46, "interface_dipole_eV": -2.93}, "standard_errors": {}, "definitions": {"electron_barrier_eV": "The substrate's conduction edge less the Fermi level.", "hole_barrier_eV": "The Fermi level less the substrate's valence edge.", "work_of_separation_J_per_m2": "The energy to part the interface into two relaxed slabs, with the film still strained.", "shortest_distance_across_A": "The shortest distance between an atom of the substrate and one of the film.", "interface_dipole_eV": "How far joining raises the film's levels against the substrate's, from where a common vacuum level puts them."}, "search": ["the learned potential PET-MAD, with D3's dispersion, relaxed 32 placings of 3 pairs of endings, and has a work of separation of 0.96 J/m² for this one", "AlF₃ ends, before relaxing and in one cell of its face, in F₂, Al₂F₂ at 1.0 Å, F₂ at 2.0 Å, F₂ at 2.5 Å"], "other_endings": ["in the same DFT with AlF₃ ending in F, F at 0.5 Å, Al₂F₂ at 1.5 Å, F₂ at 2.5 Å (the cut goes through a plane of F₂, and leaves it partly filled, with F), which ranks 0.11 J/m² behind: electron barrier 2.28 eV, hole barrier 8.47 eV, dipole −2.83 eV and work of separation 0.72 J/m², with a bare ionisation energy of 14.08 eV for AlF₃ and Ac–F nearest across (its joined cell's furthest atom, of F, moved 0.67 Å; less sure, for a rearranged bare slab)", "in the same DFT with AlF₃ ending in F₂, Al₂F₂ at 1.5 Å, F₂ at 2.5 Å, F₂ at 3.0 Å, which ranks 0.11 J/m² behind: electron barrier 2.40 eV, hole barrier 8.34 eV, dipole −2.89 eV and work of separation 0.71 J/m², with a bare ionisation energy of 14.02 eV for AlF₃ and Ac–F nearest across (its joined cell's furthest atom, of F, moved 1.53 Å; less sure, for a rearranged joined cell and a rearranged bare slab)"], "bonding": "shortest distance across 2.46 Å (Ac–F, the film's atom first); contacts within 1.17 times their covalent radii and 0.7 Å of both atoms' shortest: Ac–F 6.0 per nm² at 2.46–2.56 Å", "structure": {"cell_A": [[0.0, 6.925, 0.0], [-9.59, 0.0, 0.0], [0.0, 0.0, 44.8]], "symbols": "F F Al Al F F F F F F Al Al F F F F F F Al Al F F F F F F Al Al F F F F F F Al Al F F F F F F Al Al F F F F F F Al Al F F F F F F Al Al F F F F F F Al Al F F F F F F Al Al F F F F F F Al Al F F F F F F Al Al F F F F F F Al Al F F F F F F Al Al F F F F F F Al Al F F F F F F Al Al F F F F Ac Ac Ac Ac Ac Ac Ac Ac Ac Ac Ac Ac Ac Ac Ac Ac Ac Ac", "substrate_atoms": 128, "positions_from_the_learned_potential_A": [[-1.68, 4.71, 6.62], [-3.16, 1.26, 6.65], [-2.44, 1.04, 8.11], [-2.36, 4.5, 8.11], [-1.9, 2.76, 8.21], [-2.89, 6.22, 8.21], [-3.87, 4.08, 8.97], [-0.92, 0.62, 8.97], [-3.39, 1.33, 9.58], [-1.4, 4.8, 9.57], [-9.57, 4.33, 10.54], [-0.02, 0.87, 10.54], [-4.29, 6.07, 10.56], [-0.5, 2.61, 10.56], [-1.47, 0.45, 11.51], [-3.32, 3.91, 11.51], [-0.93, 4.59, 12.05], [-3.86, 1.13, 12.06], [-2.4, 0.71, 13.03], [-2.4, 4.18, 13.03], [-1.91, 2.44, 13.03], [-2.88, 5.91, 13.03], [-3.84, 3.77, 14.03], [-0.96, 0.31, 14.03], [-3.35, 0.98, 14.53], [-1.44, 4.44, 14.53], [0.0, 4.03, 15.53], [-0.0, 0.57, 15.53], [-4.31, 5.76, 15.53], [-0.48, 2.3, 15.53], [-1.44, 0.16, 16.52], [-3.35, 3.63, 16.52], [-0.96, 4.3, 17.03], [-3.84, 0.83, 17.03], [-2.4, 0.43, 18.02], [-2.4, 3.89, 18.02], [-1.91, 2.16, 18.02], [-2.88, 5.62, 18.02], [-3.84, 3.48, 19.02], [-0.96, 0.02, 19.02], [-3.35, 0.69, 19.52], [-1.44, 4.15, 19.52], [0.0, 3.75, 20.52], [-0.0, 0.29, 20.52], [-4.31, 5.48, 20.52], [-0.48, 2.02, 20.52], [-1.45, 6.78, 21.53], [-3.34, 3.31, 21.53], [-0.92, 4.02, 22.06], [-3.87, 0.56, 22.05], [-2.44, 0.12, 22.99], [-2.36, 3.57, 22.98], [-1.86, 1.83, 23.03], [-2.93, 5.29, 23.02], [-3.78, 3.04, 24.02], [-1.03, 6.54, 24.05], [-3.33, 0.4, 24.56], [-1.48, 3.88, 24.56], [-9.58, 3.45, 25.56], [-4.8, 6.85, 25.53], [-4.23, 5.09, 25.38], [-0.49, 1.68, 25.45], [-0.7, 6.73, 26.94], [-4.16, 3.31, 26.97], [-6.47, 4.71, 6.62], [-7.95, 1.26, 6.65], [-7.24, 1.04, 8.11], [-7.15, 4.5, 8.11], [-6.69, 2.76, 8.21], [-7.68, 6.22, 8.21], [-8.67, 4.08, 8.97], [-5.72, 0.62, 8.97], [-8.19, 1.33, 9.58], [-6.2, 4.8, 9.57], [-4.77, 4.33, 10.54], [-4.82, 0.87, 10.54], [-9.09, 6.07, 10.56], [-5.3, 2.61, 10.56], [-6.27, 0.45, 11.51], [-8.12, 3.91, 11.51], [-5.73, 4.59, 12.05], [-8.66, 1.13, 12.06], [-7.19, 0.71, 13.03], [-7.19, 4.18, 13.03], [-6.71, 2.44, 13.03], [-7.68, 5.91, 13.03], [-8.63, 3.77, 14.03], [-5.75, 0.31, 14.03], [-8.15, 0.98, 14.53], [-6.24, 4.44, 14.53], [-4.8, 4.03, 15.53], [-4.8, 0.57, 15.53], [-9.11, 5.76, 15.53], [-5.28, 2.3, 15.53], [-6.24, 0.16, 16.52], [-8.15, 3.63, 16.52], [-5.75, 4.3, 17.03], [-8.63, 0.83, 17.03], [-7.19, 0.43, 18.02], [-7.19, 3.89, 18.02], [-6.71, 2.16, 18.02], [-7.68, 5.62, 18.02], [-8.63, 3.48, 19.02], [-5.75, 0.02, 19.02], [-8.15, 0.69, 19.52], [-6.24, 4.15, 19.52], [-4.8, 3.75, 20.52], [-4.8, 0.29, 20.52], [-9.11, 5.48, 20.52], [-5.28, 2.02, 20.52], [-6.25, 6.79, 21.51], [-8.14, 3.33, 21.51], [-5.73, 4.01, 22.08], [-8.66, 0.55, 22.08], [-7.17, 0.15, 23.0], [-7.22, 3.61, 23.0], [-6.69, 1.88, 23.06], [-7.69, 5.35, 23.05], [-8.66, 3.2, 24.01], [-5.72, 6.64, 23.99], [-8.08, 0.44, 24.59], [-6.29, 3.88, 24.6], [-4.81, 3.38, 25.36], [-9.57, 6.91, 25.37], [-9.01, 5.22, 25.5], [-5.36, 1.71, 25.55], [-6.26, 6.4, 26.48], [-8.13, 2.95, 26.51], [-9.05, 6.45, 38.18], [-9.04, 2.98, 36.32], [-9.04, 6.44, 34.38], [-9.04, 2.99, 32.56], [-8.94, 6.42, 30.58], [-9.0, 2.99, 28.86], [-2.65, 1.83, 38.18], [-2.65, 5.29, 36.32], [-2.64, 1.82, 34.38], [-2.65, 5.31, 32.15], [-2.55, 1.81, 30.56], [-2.49, 5.14, 27.82], [-5.85, 4.14, 38.18], [-5.85, 0.67, 36.32], [-5.84, 4.13, 34.38], [-5.86, 0.67, 32.45], [-5.8, 4.04, 30.6], [-5.52, 0.39, 28.7]], "relaxed_positions_A": [[-1.68, 4.71, 6.62], [-3.16, 1.26, 6.65], [-2.44, 1.04, 8.11], [-2.36, 4.5, 8.11], [-1.9, 2.76, 8.21], [-2.89, 6.22, 8.21], [-3.87, 4.08, 8.97], [-0.92, 0.62, 8.97], [-3.39, 1.33, 9.58], [-1.4, 4.8, 9.57], [-9.57, 4.33, 10.54], [-0.02, 0.87, 10.54], [-4.29, 6.07, 10.56], [-0.5, 2.61, 10.56], [-1.47, 0.45, 11.51], [-3.32, 3.91, 11.51], [-0.93, 4.59, 12.05], [-3.86, 1.13, 12.06], [-2.4, 0.71, 13.03], [-2.4, 4.18, 13.03], [-1.91, 2.44, 13.03], [-2.88, 5.91, 13.03], [-3.84, 3.77, 14.03], [-0.96, 0.31, 14.03], [-3.35, 0.98, 14.53], [-1.44, 4.44, 14.53], [0.0, 4.03, 15.53], [0.0, 0.57, 15.53], [-4.31, 5.76, 15.53], [-0.48, 2.3, 15.53], [-1.44, 0.16, 16.52], [-3.35, 3.63, 16.52], [-0.96, 4.3, 17.03], [-3.84, 0.83, 17.03], [-2.4, 0.43, 18.02], [-2.4, 3.89, 18.02], [-1.91, 2.16, 18.02], [-2.88, 5.62, 18.02], [-3.84, 3.48, 19.02], [-0.96, 0.02, 19.02], [-3.35, 0.69, 19.52], [-1.44, 4.15, 19.52], [0.0, 3.75, 20.52], [0.0, 0.29, 20.52], [-4.31, 5.48, 20.52], [-0.48, 2.02, 20.52], [-1.46, 6.79, 21.5], [-3.34, 3.33, 21.51], [-0.94, 4.02, 22.02], [-3.85, 0.56, 22.02], [-2.43, 0.13, 23.0], [-2.36, 3.58, 23.0], [-1.87, 1.85, 22.99], [-2.91, 5.31, 22.99], [-3.79, 3.06, 23.99], [-0.99, 6.57, 23.96], [-3.33, 0.4, 24.53], [-1.46, 3.88, 24.53], [-9.58, 3.48, 25.62], [-4.79, 6.88, 25.59], [-4.29, 5.11, 25.34], [-0.43, 1.69, 25.45], [-1.0, 6.63, 26.74], [-4.01, 3.32, 26.9], [-6.47, 4.71, 6.62], [-7.95, 1.26, 6.65], [-7.24, 1.04, 8.11], [-7.15, 4.5, 8.11], [-6.69, 2.76, 8.21], [-7.68, 6.22, 8.21], [-8.67, 4.08, 8.97], [-5.72, 0.62, 8.97], [-8.19, 1.33, 9.58], [-6.2, 4.8, 9.57], [-4.77, 4.33, 10.54], [-4.82, 0.87, 10.54], [-9.09, 6.07, 10.56], [-5.3, 2.61, 10.56], [-6.27, 0.45, 11.51], [-8.12, 3.91, 11.51], [-5.73, 4.59, 12.05], [-8.66, 1.13, 12.06], [-7.19, 0.71, 13.03], [-7.19, 4.18, 13.03], [-6.71, 2.44, 13.03], [-7.68, 5.91, 13.03], [-8.63, 3.77, 14.03], [-5.75, 0.31, 14.03], [-8.15, 0.98, 14.53], [-6.24, 4.44, 14.53], [-4.8, 4.03, 15.53], [-4.8, 0.57, 15.53], [-9.11, 5.76, 15.53], [-5.28, 2.3, 15.53], [-6.24, 0.16, 16.52], [-8.15, 3.63, 16.52], [-5.75, 4.3, 17.03], [-8.63, 0.83, 17.03], [-7.19, 0.43, 18.02], [-7.19, 3.89, 18.02], [-6.71, 2.16, 18.02], [-7.68, 5.62, 18.02], [-8.63, 3.48, 19.02], [-5.75, 0.02, 19.02], [-8.15, 0.69, 19.52], [-6.24, 4.15, 19.52], [-4.8, 3.75, 20.52], [-4.8, 0.29, 20.52], [-9.11, 5.48, 20.52], [-5.28, 2.02, 20.52], [-6.24, 6.81, 21.5], [-8.15, 3.35, 21.5], [-5.75, 4.01, 22.04], [-8.63, 0.54, 22.03], [-7.16, 0.16, 23.02], [-7.23, 3.62, 23.03], [-6.71, 1.89, 23.02], [-7.66, 5.36, 23.02], [-8.67, 3.24, 24.0], [-5.7, 6.7, 23.98], [-8.11, 0.44, 24.54], [-6.27, 3.86, 24.56], [-4.79, 3.4, 25.37], [-9.6, 6.9, 25.36], [-8.97, 5.25, 25.47], [-5.35, 1.74, 25.54], [-6.32, 6.45, 26.41], [-8.05, 2.99, 26.44], [-8.88, 6.29, 38.49], [-8.87, 2.81, 36.63], [-8.87, 6.27, 34.69], [-8.88, 2.82, 32.66], [-8.87, 6.39, 30.88], [-8.77, 3.02, 28.8], [-2.48, 1.67, 38.49], [-2.48, 5.12, 36.63], [-2.47, 1.66, 34.69], [-2.48, 5.12, 32.36], [-2.49, 1.63, 30.76], [-2.49, 5.07, 28.0], [-5.68, 3.98, 38.49], [-5.68, 0.51, 36.63], [-5.67, 3.96, 34.69], [-5.66, 0.49, 32.65], [-5.69, 3.88, 30.91], [-5.8, 0.22, 28.74]], "largest_force_eV_per_A": 0.031}, "run_times": ["structure search with the learned potential PET-MAD and D3 (146 atoms): 564 s on 16 vCPUs (Intel Xeon).", "r²SCAN+rVV10 potentials and edges of a bulk crystal in our DFT code (8 atoms): 9 s on 16 vCPUs (AMD EPYC).", "HSE06 band edges of a bulk crystal in our DFT code (8 atoms): 10 s on 16 vCPUs (Intel Xeon).", "r²SCAN+rVV10 relaxation of a slab in our DFT code, 6 runs (18 to 146 atoms): 75 to 3,643 s each on 16 vCPUs (AMD EPYC, Intel Xeon).", "r²SCAN+rVV10 single point of a slab in our DFT code, 4 runs (18 to 146 atoms): 169 to 7,346 s each on 16 vCPUs (AMD EPYC, Intel Xeon).", "r²SCAN+rVV10 relaxation of a slab in our DFT code, 3 runs (128 atoms): 87 to 215 s each on 16 vCPUs (AMD EPYC).", "r²SCAN+rVV10 single point of a slab in our DFT code, 3 runs (128 atoms): 102 to 184 s each on 16 vCPUs (AMD EPYC)."]}